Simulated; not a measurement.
{"formula": "KBeH3", "space_group": "P2_1/c", "property": "Bader charges", "method": {"name": "r²SCAN, with Bader's analysis of the density", "program": "our DFT code", "known_error": "In our tests on over 100 crystals, our DFT code's and VASP's mean charges of an element differed by 0.01 e in the median, and by about 0.3 e at most, in perchlorates, where our DFT code's match a calculation with all the electrons."}, "notes": ["A Bader charge is not an oxidation state: in a salt it's usually smaller, and in an alloy it also counts how the atoms share the space.", "Our own script averages the atoms' charges, and gives any maximum of the density on a bond between two like atoms of a non-metal or metalloid to those atoms.", "The remaining notes are on the crystal's structure and ground state.", "The gap in r²SCAN is typically 20 to 30% too narrow, by our tests."], "values": {"mean_charges_e": {"K": 0.84, "Be": 1.63, "H": -0.82}, "mean_basin_volumes_Å3": {"K": 21.8, "Be": 2.2, "H": 14.4}}, "structure": {"cell": {"a": 5.908, "b": 4.803, "c": 10.596, "beta": 116.39}, "sites": [["K", "4e", 0.2252, 0.2418, 0.1805], ["Be", "4e", 0.3654, 0.6566, 0.9671], ["H", "4e", 0.2618, 0.7433, 0.3271], ["H", "4e", 0.2594, 0.7505, 0.5557], ["H", "4e", 0.3559, 0.1547, 0.4631]], "relaxed_in": "r²SCAN", "starting_structure": "a guess, made by putting other elements into another crystal's structure, and relaxing or resizing it with learned potentials"}, "ground_state": {"method": "r²SCAN", "program": "our DFT code", "energy_above_hull_meV_per_atom": 0, "magnetic_order": "none"}, "run_times": {"this_property": ["Our DFT code, r²SCAN single point with Bader charges (20 atoms, 150 k-points): 6 s on 16 vCPUs (Intel Xeon)."]}}